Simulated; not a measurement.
{"formula": "Gd4GeO8", "space_group": "Pnma", "property": "surface energy and band edges", "of": {"face": "(1 1 0)", "termination": "O, with Gd at 0.81 Å, O at 0.92 Å, O at 1.22 Å, 2 O at 1.49 Å and Gd at 1.66 Å beneath it as cut"}, "method": {"name": "r²SCAN on a slab", "program": "dft"}, "notes": ["The cut isn't flat, but goes round some atoms.", "The cut breaks 16.5 Gd–O (2.27 to 3.07 Å) and 1.8 Ge–O (1.77 Å) bonds per nm², for the two new faces together.", "The remaining notes are on the crystal's structure and ground state.", "The gap in r²SCAN is typically 20 to 30% too narrow, by our tests.", "r²SCAN can choose the wrong magnetic order, or give one to a crystal that really has none."], "caution": "Some of these results are doubtful; see the notes after them.", "structure": {"cell": {"a": 18.364, "b": 7.23, "c": 5.525}, "sites": [["Gd", "4c", 0.0191, 0.25, 0.0235], ["Gd", "4c", 0.216, 0.25, 0.0287], ["Gd", "8d", 0.0986, 0.0059, 0.5285], ["Ge", "4c", 0.3191, 0.25, 0.4909], ["O", "4c", 0.1206, 0.25, 0.274], ["O", "4c", 0.122, 0.25, 0.774], ["O", "4c", 0.3358, 0.25, 0.807], ["O", "4c", 0.3993, 0.25, 0.3126], ["O", "8d", 0.0086, 0.5241, 0.259], ["O", "8d", 0.2277, 0.5578, 0.8722]], "relaxed_in": "r²SCAN", "starting_structure": "a guess, made by putting other elements into another crystal's structure, and relaxing or resizing it with learned potentials", "slab": {"atoms": 104, "thickness_A": 13.5, "surface_cell": {"a": 5.52, "b": 19.74, "gamma": 90.0}}}, "values": {"surface_energy_J_per_m2": null, "ionisation_energy_eV": null, "electron_affinity_eV": null}, "ground_state": {"method": "r²SCAN", "program": "dft", "energy_above_hull_meV_per_atom": 0, "magnetic_order": "antiferromagnetic", "kind_of_order_is_decided_in_this_method": false}, "notes_on_the_results": {"notes": ["More than 3.5 Å below the face, neighbouring atoms move 0.6 Å against each other as the slab relaxes, so it may no longer be a piece of this crystal. So its figures are unreliable, and none is given as a value.", "The slab is bare and stoichiometric. A learned potential (PET-OMat, with Tb for Gd) chose its cut and starting positions, from which r²SCAN relaxed it.", "The remaining notes are on the crystal's structure and ground state.", "The magnetic order is undecided, since the lowest states are too close to rank with confidence."], "on_the_method": {"known_error": "None applies, since it gives no value."}}, "run_times": {"this_property": ["The learned potential PET-OMat, first guess at the structure, which DFT may not use (52 atoms): 9 s on 4 vCPUs (Intel Xeon).", "The learned potential PET-OMat, screening and relaxations of candidate slabs, 6 runs: from 9 s (at most 96 atoms) to 19 min (at most 194 atoms, 11 faces) on 16 vCPUs (AMD EPYC), summing to 29 min.", "r²SCAN relaxation in a fixed cell, 7 runs (spin-polarised, cell with vacuum): from 74 s (52 atoms, 9 k-points, 7 steps) to 6.7 min (156 atoms, 3 k-points, 7 steps) on 16 vCPUs (AMD EPYC), summing to 26 min.", "r²SCAN single point, 13 runs (spin-polarised): from 31 s (52 atoms, 6 k-points, cell with vacuum) to 8.7 min (156 atoms, 8 k-points, cell with vacuum) on 16 vCPUs, summing to 39 min.", "r²SCAN single point with band energies, 5 runs (spin-polarised): from 24 s (52 atoms, 8 k-points, bands at 1 k-point) to 18 min (156 atoms, 8 k-points, bands at 14 k-points, cell with vacuum) on 16 vCPUs, summing to 45 min.", "HSE06 single point (52 atoms, 8 k-points, spin-polarised): 2.3 min on 32 vCPUs (AMD EPYC).", "HSE06 single point, 3 runs (spin-polarised, cell with vacuum): from 2.8 min (52 atoms, 6 k-points) to 12 min (104 atoms, 3 k-points) on 16 vCPUs, summing to 23 min.", "Together these used 44 vCPU-hours.", "These runs were for 4 cuts of its faces together."]}}